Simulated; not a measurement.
{"series": "Wet etching by F⁻, with 3 further water molecules: M(OH)₃–OSi(OH)₃", "what_changes": "the element M", "about": "These values are gathered from the members' own records, and the series may have further members that aren't given here. A pair of members is compared in the methods that have both. The methods disagree on it if two put it in opposite orders, each by more than any stated margin, and it's otherwise too close to tell if one is within that margin. Signs are counted likewise. A percentage is null where the mean size is within the margin. Agreement between methods doesn't show that they're right.", "quantities": [{"quantity": "the free-energy barrier at 25 °C, in kJ/mol, as the largest rise from the separate reactants, their complex or an intermediate", "methods_and_checks": ["Each cluster is a free molecule, whose name gives the bond that breaks after a dash, or as atoms 1 and 2 of its SMILES, and one step's rate isn't a film's etch rate. The functionals' values are def2-TZVPD single points by PySCF 2.15.1, in SMD water unless another continuum is named, on B3LYP-D4's structures, which a learned potential proposed, and with B3LYP-D4's vibrations. Any CCSD(T) is Psi4 1.11's DLPNO, with MP2's correction to the basis limit and ωB97M-V's solvation. The separate reactants are the cluster alone, and the etchant with its waters, each at 1 mol/L but for water, which is pure. Every method's barrier is along the path whose top is the lowest found by ωB97M-V, though it may start from a minimum beside that path, and every method's highest free energy is on that same path, which needn't be the lowest by the other methods. These calculations missed their check against measurements. ωB97M-V's barriers are 13 kJ/mol (17%) off on average for molecules in water, and order 49 of 53 clearly different pairs rightly, but its differences are about as far off as the measured ones are large. Against films' etch rates it's 27 kJ/mol (30%) off for Si, Ge and their compounds, and 44 (54%) too low for metals' oxides. It orders only 24 of 35 clear pairs of films rightly, and wrongly makes nitride faster than silica in dilute HF, and Ge slower than Si in H₂O₂.", {"for": ["Sn(OH)₃–OSi(OH)₃", "Zr(OH)₃–OSi(OH)₃", "Hf(OH)₃–OSi(OH)₃"], "about": "A metal starts with at most four neighbours here, fewer than it has in many solids, and so may react far more easily than its film. Its levels include its uptake of water, which is taken to be fast, so they aren't like for like with a nonmetal's. It can take up only the case's own few waters, which it shares with any second metal, so it may still have too few."}], "members": [{"member": "Si(OH)₃–OSi(OH)₃", "note": "Associative.", "ωB97M-V": 54.3, "PBE0-D3(BJ)": 62.9, "r²SCAN-D4": 57.6, "LC-ωPBE-D3(BJ)": 63.0, "CCSD(T)": 52.8, "ωB97M-V in C-PCM": 54.6}, {"member": "Ge(OH)₃–OSi(OH)₃", "note": "Associative.", "ωB97M-V": 64.3, "PBE0-D3(BJ)": 57.4, "r²SCAN-D4": 55.7, "LC-ωPBE-D3(BJ)": 62.0, "ωB97M-V in C-PCM": 65.5}, {"member": "Sn(OH)₃–OSi(OH)₃", "note": "Binding first.", "ωB97M-V": 42.9, "PBE0-D3(BJ)": 39.0, "r²SCAN-D4": 43.5, "LC-ωPBE-D3(BJ)": 43.1, "ωB97M-V in C-PCM": 41.4}, {"member": "Zr(OH)₃–OSi(OH)₃", "note": "Binding first.", "ωB97M-V": 50.7, "PBE0-D3(BJ)": 42.5, "r²SCAN-D4": 44.2, "LC-ωPBE-D3(BJ)": 49.1, "ωB97M-V in C-PCM": 55.4}, {"member": "Hf(OH)₃–OSi(OH)₃", "note": "Binding first.", "ωB97M-V": 54.0, "PBE0-D3(BJ)": 44.4, "r²SCAN-D4": 46.7, "LC-ωPBE-D3(BJ)": 50.3, "ωB97M-V in C-PCM": 61.4}], "agreement": {"margin": 4.0, "all methods": {"on_each_member's_sign": {"agree": 5, "disagree": 0}, "on_each_pair's_order": {"agree": 4, "disagree": 2, "too_close_to_tell": 4}}, "PBE0-D3(BJ) against ωB97M-V": {"on_each_member's_sign": {"agree": 5, "disagree": 0}, "on_each_pair's_order": {"agree": 5, "disagree": 1, "too_close_to_tell": 4}, "mean_difference": -4.0, "mean_absolute_difference_as_percent_of_the_mean_size": 14.0, "mean_absolute_difference_in_changes_between_members_as_percent_of_their_mean_size": 87.7}, "r²SCAN-D4 against ωB97M-V": {"on_each_member's_sign": {"agree": 5, "disagree": 0}, "on_each_pair's_order": {"agree": 4, "disagree": 0, "too_close_to_tell": 6}, "mean_difference": -3.7, "mean_absolute_difference_as_percent_of_the_mean_size": 9.9, "mean_absolute_difference_in_changes_between_members_as_percent_of_their_mean_size": 68.3}, "LC-ωPBE-D3(BJ) against ωB97M-V": {"on_each_member's_sign": {"agree": 5, "disagree": 0}, "on_each_pair's_order": {"agree": 6, "disagree": 0, "too_close_to_tell": 4}, "mean_difference": 0.26, "mean_absolute_difference_as_percent_of_the_mean_size": 6.2, "mean_absolute_difference_in_changes_between_members_as_percent_of_their_mean_size": 58.8}, "ωB97M-V in C-PCM against ωB97M-V": {"on_each_member's_sign": {"agree": 5, "disagree": 0}, "on_each_pair's_order": {"agree": 7, "disagree": 0, "too_close_to_tell": 3}, "mean_difference": 2.42, "mean_absolute_difference_as_percent_of_the_mean_size": 5.7, "mean_absolute_difference_in_changes_between_members_as_percent_of_their_mean_size": 47.8}}}, {"quantity": "the path's highest free energy above the separate reactants at 25 °C, in kJ/mol", "methods_and_checks": ["Each cluster is a free molecule, whose name gives the bond that breaks after a dash, or as atoms 1 and 2 of its SMILES, and one step's rate isn't a film's etch rate. The functionals' values are def2-TZVPD single points by PySCF 2.15.1, in SMD water unless another continuum is named, on B3LYP-D4's structures, which a learned potential proposed, and with B3LYP-D4's vibrations. Any CCSD(T) is Psi4 1.11's DLPNO, with MP2's correction to the basis limit and ωB97M-V's solvation. The separate reactants are the cluster alone, and the etchant with its waters, each at 1 mol/L but for water, which is pure. Every method's barrier is along the path whose top is the lowest found by ωB97M-V, though it may start from a minimum beside that path, and every method's highest free energy is on that same path, which needn't be the lowest by the other methods. These calculations missed their check against measurements. ωB97M-V's barriers are 13 kJ/mol (17%) off on average for molecules in water, and order 49 of 53 clearly different pairs rightly, but its differences are about as far off as the measured ones are large. Against films' etch rates it's 27 kJ/mol (30%) off for Si, Ge and their compounds, and 44 (54%) too low for metals' oxides. It orders only 24 of 35 clear pairs of films rightly, and wrongly makes nitride faster than silica in dilute HF, and Ge slower than Si in H₂O₂.", {"for": ["Sn(OH)₃–OSi(OH)₃", "Zr(OH)₃–OSi(OH)₃", "Hf(OH)₃–OSi(OH)₃"], "about": "A metal starts with at most four neighbours here, fewer than it has in many solids, and so may react far more easily than its film. Its levels include its uptake of water, which is taken to be fast, so they aren't like for like with a nonmetal's. It can take up only the case's own few waters, which it shares with any second metal, so it may still have too few."}], "members": [{"member": "Si(OH)₃–OSi(OH)₃", "ωB97M-V": 49.9, "PBE0-D3(BJ)": 49.4, "r²SCAN-D4": 39.9, "LC-ωPBE-D3(BJ)": 61.9, "CCSD(T)": 52.6, "ωB97M-V in C-PCM": 40.8}, {"member": "Ge(OH)₃–OSi(OH)₃", "ωB97M-V": 51.4, "PBE0-D3(BJ)": 45.5, "r²SCAN-D4": 34.9, "LC-ωPBE-D3(BJ)": 59.4, "ωB97M-V in C-PCM": 37.7}, {"member": "Sn(OH)₃–OSi(OH)₃", "ωB97M-V": -12.4, "PBE0-D3(BJ)": -8.5, "r²SCAN-D4": -25.2, "LC-ωPBE-D3(BJ)": -5.1, "ωB97M-V in C-PCM": -28.0}, {"member": "Zr(OH)₃–OSi(OH)₃", "ωB97M-V": -9.5, "PBE0-D3(BJ)": 8.4, "r²SCAN-D4": -15.1, "LC-ωPBE-D3(BJ)": 4.2, "ωB97M-V in C-PCM": -40.3}, {"member": "Hf(OH)₃–OSi(OH)₃", "ωB97M-V": -18.1, "PBE0-D3(BJ)": 0.5, "r²SCAN-D4": -21.9, "LC-ωPBE-D3(BJ)": -4.6, "ωB97M-V in C-PCM": -49.9}], "agreement": {"margin": 4.0, "all methods": {"on_each_member's_sign": {"agree": 3, "disagree": 1, "too_close_to_tell": 1}, "on_each_pair's_order": {"agree": 7, "disagree": 2, "too_close_to_tell": 1}}, "PBE0-D3(BJ) against ωB97M-V": {"on_each_member's_sign": {"agree": 3, "disagree": 1, "too_close_to_tell": 1}, "on_each_pair's_order": {"agree": 7, "disagree": 1, "too_close_to_tell": 2}, "mean_difference": 6.8, "mean_absolute_difference_as_percent_of_the_mean_size": 33.1, "mean_absolute_difference_in_changes_between_members_as_percent_of_their_mean_size": 33.5}, "r²SCAN-D4 against ωB97M-V": {"on_each_member's_sign": {"agree": 5, "disagree": 0}, "on_each_pair's_order": {"agree": 7, "disagree": 0, "too_close_to_tell": 3}, "mean_difference": -9.74, "mean_absolute_difference_as_percent_of_the_mean_size": 34.5, "mean_absolute_difference_in_changes_between_members_as_percent_of_their_mean_size": 16.2}, "LC-ωPBE-D3(BJ) against ωB97M-V": {"on_each_member's_sign": {"agree": 4, "disagree": 1}, "on_each_pair's_order": {"agree": 7, "disagree": 0, "too_close_to_tell": 3}, "mean_difference": 10.9, "mean_absolute_difference_as_percent_of_the_mean_size": 38.6, "mean_absolute_difference_in_changes_between_members_as_percent_of_their_mean_size": 9.1}, "ωB97M-V in C-PCM against ωB97M-V": {"on_each_member's_sign": {"agree": 5, "disagree": 0}, "on_each_pair's_order": {"agree": 8, "disagree": 0, "too_close_to_tell": 2}, "mean_difference": -20.2, "mean_absolute_difference_as_percent_of_the_mean_size": 71.5, "mean_absolute_difference_in_changes_between_members_as_percent_of_their_mean_size": 31.0}}}]}